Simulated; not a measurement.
{"material": "P4₂/mmc PtS(112) on Pnma Sr₂Ge(001)", "family": "junctions of semiconductors and insulators", "design": {"substrate": "Sr2Ge", "film": "PtS", "fit": 1}, "method": "One abrupt interface between two stoichiometric slabs in vacuum, at 0 K, with the film strained to the substrate. Indices are on the axes of each space group's standard setting. Each crystal was relaxed beforehand in r²SCAN+rVV10 in VASP. The learned potential PET-MAD ranked its faces and endings, and with D3 chose the arrangement, and but for magnetic metals and some other magnets set the film's thinning and inner displacements and each slab's far face, which DFT holds as they are. r²SCAN+rVV10 in our DFT code (PAW, 480 eV, dipole correction) relaxed up to 6 Å on each side of the interface, and the same atoms of each slab alone, for up to three pairs of endings. The values are those of the pair with the highest work of separation less the cost of its two cuts, which is the potential's less what the bare slabs gain in DFT. Band edges are those of the unstrained bulk crystals in HSE06, plus any spin–orbit shift from r²SCAN in VASP, lined up by the atoms' potentials in each slab's middle, and followed to the interface along any field there.", "check_against_measurements": {"summary": "The valence offsets were compared with published measurements on 103 pairs, whatever face was measured, and the conduction offsets on 40, many of them derived from measured gaps. They were 0.91 and 0.93 eV off (root mean square). Half of the valence offsets were within 0.38 eV, but 19 missed by over 1 eV, and the worst by 3.9 eV. Sorted afterwards, those with a face that is said to be made neutral by a partly filled plane, or with a warning of a field, did no better than predicting no change, and those with a gap of over 6 eV were about 1.2 eV off. The work and the dipole are unchecked. About a fifth of the library was added after this comparison: most of its magnets, ordered alloys and semimetals, every crystal of over 24 atoms, and those with Pr, Nd or a noble gas.", "properties": {"valence offset": {"bar": "missed, with a mean error in a change of 0.92 eV, against a bar of 0.35 and 1.76 for predicting no change", "least_change_taken_as_resolved": "0.95 eV"}, "conduction offset": {"bar": "missed, with a mean error in a change of 0.70 eV, against a bar of 0.35 and 1.42 for predicting no change", "least_change_taken_as_resolved": "0.95 eV"}}}, "warnings": ["Nothing tests how far the two crystals would react in time, or whether this interface could be grown. Other faces, endings or oxygen contents can give very different values."], "caution": "Some of these results are doubtful; see the notes after them.", "substrate": {"formula": "Sr2Ge", "space_group": "Pnma", "lattice_lengths_A": [8.11, 5.14, 9.569], "face": "(001)", "cells_in_the_ending": 1, "outer_planes_before_relaxing": "Sr, SrGe at 0.8 Å, SrGe at 2.5 Å", "on_the_relaxed_bare_face": "each element's outermost atom lies at a depth of 0.0 Å for Sr and 0.8 Å for Ge", "hse06_gap_eV": 0.78, "r2scan_rvv10_gap_without_spin_orbit_coupling_eV": 0.64, "spin_orbit_coupling_included": true, "bare_ionisation_energy_eV": 2.68, "bare_electron_affinity_eV": 1.89}, "film": {"formula": "PtS", "space_group": "P4_2/mmc", "lattice_lengths_A": [3.476, 3.476, 6.121], "face": "(112)", "cells_in_the_ending": 1, "outer_planes_before_relaxing": "Pt₂S₂, Pt₂S₂ at 1.9 Å", "on_the_relaxed_bare_face": "each element's outermost atom lies at a depth of 0.0 Å for S and 0.3 Å for Pt", "note": "The lattice lengths are the unstrained crystal's, and the bare levels the strained film's.", "hse06_gap_eV": 1.57, "r2scan_rvv10_gap_without_spin_orbit_coupling_eV": 0.8, "spin_orbit_coupling_included": true, "bare_ionisation_energy_eV": 6.15, "bare_electron_affinity_eV": 4.58}, "fit": "1 cell of PtS(112) on 1 of Sr₂Ge(001), with [1-10] along [010], in 41.7 Å² and 78 atoms; the film is strained by +4.5% and +3.3% in the plane and −5.5% along its normal", "values": {"valence_offset_eV": -0.64, "conduction_offset_eV": 0.15, "work_of_separation_J_per_m2": 2.17, "shortest_distance_across_A": 2.49, "interface_dipole_eV": 2.83, "alignment": "between types I and II, as the two conduction edges are nearly level"}, "standard_errors": {}, "definitions": {"valence_offset_eV": "The film's valence edge less the substrate's.", "conduction_offset_eV": "The film's conduction edge less the substrate's.", "work_of_separation_J_per_m2": "The energy to part the interface into two relaxed slabs, with the film still strained.", "shortest_distance_across_A": "The shortest distance between an atom of the substrate and one of the film.", "interface_dipole_eV": "How far joining raises the film's levels against the substrate's, from where a common vacuum level puts them."}, "search": ["the learned potential PET-MAD, with D3's dispersion, relaxed 32 placings, and has a work of separation of 2.39 J/m² for this one", "Sr₂Ge ends, before relaxing and in one cell of its face, in Sr, SrGe at 0.8 Å, SrGe at 2.5 Å", "PtS ends, before relaxing and in one cell of its face, in Pt₂S₂, Pt₂S₂ at 1.9 Å"], "other_endings": [], "bonding": "shortest distance across 2.49 Å (Pt–Ge, the film's atom first); contacts within 1.17 times their covalent radii and 0.7 Å of both atoms' shortest: Pt–Ge 2.4 per nm² at 2.49 Å, Pt–Sr 9.6 per nm² at 2.87–3.47 Å, S–Sr 14.4 per nm² at 2.93–3.40 Å", "structure": {"cell_A": [[5.14, 0.0, 0.0], [0.0, 8.11, 0.0], [0.0, 0.0, 57.6]], "symbols": "Sr Ge Sr Sr Ge Sr Sr Ge Sr Sr Ge Sr Sr Ge Sr Sr Ge Sr Sr Ge Sr Sr Ge Sr Sr Ge Sr Sr Ge Sr Pt Pt S S Pt Pt S S Pt Pt S S Pt Pt S S Pt Pt S S Pt Pt S S Pt Pt S S Pt Pt S S Pt Pt S S Pt Pt S S Pt Pt S S Pt Pt S S", "substrate_atoms": 30, "positions_from_the_learned_potential_A": [[3.86, 3.68, 7.05], [1.28, 2.04, 7.84], [1.28, 7.03, 7.69], [3.85, 1.11, 9.44], [3.85, 6.03, 9.48], [1.28, 3.96, 10.29], [1.29, 7.96, 11.73], [3.86, 2.06, 12.44], [3.86, 5.29, 12.66], [1.29, 2.82, 14.16], [1.29, 6.05, 14.38], [3.86, 0.15, 15.09], [3.86, 4.21, 16.52], [1.29, 2.0, 17.22], [1.29, 6.88, 17.44], [3.86, 1.23, 18.95], [3.86, 6.11, 19.17], [1.29, 3.9, 19.87], [1.29, 7.96, 21.3], [3.86, 2.06, 22.01], [3.86, 5.29, 22.23], [1.29, 2.82, 23.73], [1.29, 6.05, 23.95], [3.83, 0.11, 24.81], [3.87, 3.88, 26.13], [1.34, 1.87, 26.66], [1.21, 6.87, 27.14], [3.39, 0.7, 29.29], [3.77, 5.8, 28.46], [1.34, 3.86, 29.33], [2.03, 2.82, 50.21], [2.48, 6.88, 50.22], [1.2, 4.94, 50.55], [3.31, 0.88, 50.55], [4.92, 1.5, 48.98], [4.73, 5.56, 48.98], [3.7, 3.48, 48.85], [0.81, 7.53, 48.85], [2.21, 7.96, 47.03], [2.3, 3.9, 47.02], [1.11, 1.9, 47.06], [3.41, 5.96, 47.06], [4.83, 6.38, 45.27], [4.83, 2.33, 45.27], [3.64, 0.3, 45.27], [0.87, 4.35, 45.27], [2.26, 4.79, 43.46], [2.26, 0.74, 43.46], [1.07, 6.82, 43.46], [3.44, 2.76, 43.46], [4.83, 3.2, 41.65], [4.83, 7.26, 41.65], [3.64, 5.23, 41.65], [0.87, 1.17, 41.65], [2.26, 1.61, 39.84], [2.26, 5.67, 39.84], [1.07, 3.64, 39.84], [3.44, 7.69, 39.84], [4.83, 0.02, 38.03], [4.83, 4.08, 38.03], [3.64, 2.05, 38.03], [0.87, 6.1, 38.03], [2.26, 6.54, 36.22], [2.26, 2.49, 36.22], [1.07, 0.46, 36.22], [3.44, 4.51, 36.22], [4.82, 4.94, 34.41], [4.81, 0.89, 34.44], [3.66, 6.97, 34.43], [0.84, 2.92, 34.42], [2.24, 3.33, 32.61], [2.31, 7.37, 32.58], [1.09, 5.4, 32.6], [3.39, 1.31, 32.66], [0.09, 1.84, 31.18], [4.8, 5.91, 30.73], [3.84, 3.77, 30.92], [1.0, 7.88, 30.7]], "relaxed_positions_A": [[3.86, 3.68, 7.05], [1.28, 2.04, 7.84], [1.28, 7.03, 7.69], [3.85, 1.11, 9.44], [3.85, 6.03, 9.48], [1.28, 3.96, 10.29], [1.29, 7.96, 11.73], [3.86, 2.06, 12.44], [3.86, 5.29, 12.66], [1.29, 2.82, 14.16], [1.29, 6.05, 14.38], [3.86, 0.15, 15.09], [3.86, 4.21, 16.52], [1.29, 2.0, 17.22], [1.29, 6.88, 17.44], [3.86, 1.23, 18.95], [3.86, 6.11, 19.17], [1.29, 3.9, 19.87], [1.29, 7.96, 21.3], [3.86, 2.06, 22.01], [3.86, 5.29, 22.23], [1.29, 2.82, 23.73], [1.29, 6.05, 23.95], [3.83, 0.11, 24.76], [3.87, 3.91, 26.11], [1.31, 1.92, 26.71], [1.19, 6.92, 27.09], [3.29, 0.79, 29.29], [3.77, 5.9, 28.43], [1.36, 3.96, 29.33], [2.08, 2.75, 50.22], [2.52, 6.8, 50.22], [1.24, 4.86, 50.56], [3.35, 0.81, 50.55], [4.97, 1.43, 48.98], [4.77, 5.48, 48.98], [3.74, 3.4, 48.85], [0.85, 7.45, 48.85], [2.25, 7.88, 47.03], [2.35, 3.83, 47.03], [1.15, 1.82, 47.06], [3.45, 5.88, 47.06], [4.87, 6.31, 45.28], [4.87, 2.25, 45.28], [3.69, 0.23, 45.28], [0.91, 4.28, 45.28], [2.3, 4.72, 43.47], [2.3, 0.66, 43.47], [1.12, 6.75, 43.47], [3.48, 2.69, 43.47], [4.87, 3.13, 41.66], [4.87, 7.18, 41.66], [3.69, 5.16, 41.66], [0.91, 1.1, 41.66], [2.3, 1.54, 39.84], [2.3, 5.59, 39.84], [1.12, 3.56, 39.84], [3.48, 7.62, 39.84], [4.87, -0.05, 38.03], [4.87, 4.0, 38.03], [3.69, 1.97, 38.03], [0.91, 6.03, 38.03], [2.3, 6.47, 36.22], [2.3, 2.41, 36.22], [1.12, 0.38, 36.22], [3.48, 4.44, 36.22], [4.89, 4.89, 34.43], [4.84, 0.83, 34.45], [3.69, 6.91, 34.43], [0.89, 2.86, 34.42], [2.29, 3.27, 32.6], [2.33, 7.31, 32.58], [1.11, 5.33, 32.6], [3.46, 1.25, 32.65], [0.14, 1.81, 31.09], [4.75, 5.91, 30.72], [3.85, 3.72, 30.86], [0.99, 7.82, 30.74]], "largest_force_eV_per_A": 0.025}, "notes_on_the_results": {"warnings": ["The joined cell has next to no gap in r²SCAN, so the offsets depend on how the states there are filled."]}, "run_times": ["structure search with the learned potential PET-MAD and D3 (78 atoms): 214 s on 16 vCPUs (AMD EPYC).", "r²SCAN+rVV10 potentials and edges of a bulk crystal in our DFT code, 2 runs (4 to 12 atoms): 7 to 8 s each on 16 vCPUs (AMD EPYC, Intel Xeon).", "HSE06 band edges of a bulk crystal in our DFT code, 2 runs (4 to 12 atoms): 8 to 15 s each on 16 vCPUs (Intel Xeon).", "r²SCAN+rVV10 relaxation of a slab in our DFT code, 3 runs (30 to 78 atoms): 28 to 442 s each on 16 vCPUs (AMD EPYC, Intel Xeon).", "r²SCAN+rVV10 single point of a slab in our DFT code, 3 runs (30 to 78 atoms): 34 to 264 s each on 16 vCPUs (Intel Xeon)."]}